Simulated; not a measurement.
{"property": "how strain changes a point defect's energies", "host": "SiGe ordered as zinc blende", "formula": "SiGe", "defect": "B on a site of Si", "symbol": "B_Si", "method": "Plane-wave PAW DFT, in a supercell of 256 sites with one k-point away from Γ, Gaussian smearing of 0.01 eV and no symmetry, at 0 K and without vibrations, dispersion or spin–orbit coupling. Each charge starts from its own lowest site, structure and spin, which a search of many sites, rebonded shapes and random moves had found in r²SCAN and HSE06, without strain and with an older build. HSE06 relaxed the atoms to 0.005 eV/Å without strain, and to 0.01 at each strain of the series. DD-r²SCAN and r²SCAN each moved the atoms again, without strain. Each method has its own lattice and elastic constants, and its cutoff's middle is 390 eV in HSE06, 450 eV in DD-r²SCAN and 450 eV in r²SCAN. DD-r²SCAN is a dielectric-dependent global hybrid on r²SCAN, whose 7.7% of exact exchange is the inverse of r²SCAN's optical permittivity. G₀W₀ gives only the slope of the host's gap, on r²SCAN's orbitals and lattice and among 6×6×6 k-points. Each relaxed cell was searched for lower electronic states. A strained one starts from the unstrained structure and magnetic order, so another form may come lower under strain. Dipoles come from the stress less the perfect supercell's, averaged over the defect's own symmetry. Charged formation energies have Kumagai and Oba's correction, with r²SCAN's static permittivity and its slope in the strain. Their dipoles take the band edge's own slope, in place of the program's estimated offset.", "known_error": "Against measurements, and as a share of their mean size, HSE06 missed the volumes of 12 dopants in Si, Ge, GaAs and diamond by 20% on average, the pressure shifts of 16 levels in Si, Ge, GaAs and InP by 19%, and the traceless dipoles of 6 defects in Si and diamond by 26%, with every clear sign right. Most of those levels' shifts are largely the band's own. No other host was checked, and so no oxide or nitride.", "definitions": "Strain and stress are positive in tension. The conventional cell's a lies along x and its b in the plane of x and y, and tensors are listed as xx, yy, zz, yz, xz and xy. The elastic dipole is minus the formation energy's slope in the strain, with the atoms' chemical potentials fixed. The relaxation volume is that energy's slope in the pressure, where 1 Å³ is 6.24 meV/GPa. It's the crystal's change of volume at a fixed number of sites. An atom's listed neighbours are only its nearest, and may leave out bonds that are over about a tenth longer. A charged defect's values depend on where its electrons go, and have the Fermi level tied to the valence band's top unless they name the conduction band. Where a strain splits either edge, dipoles and slopes take its mean, while the series takes the highest valence state and the lowest conduction one. Under biaxial strain the crystal is a film on the named plane with a free face, and under uniaxial stress a bar along the named direction with free sides, both by linear elasticity.", "notes": ["At the charge -1: The search met a lower arrangement of the same atoms, as another defect or with the host rebuilt, so this one is only metastable."], "host_crystal": {"space_group": "F-43m", "a_b_c_Å": {"HSE06": [5.551, 5.551, 5.551], "DD-r²SCAN": [5.539, 5.539, 5.539], "r²SCAN": [5.547, 5.547, 5.547]}, "volume_per_atom_Å3": {"HSE06": 21.38, "DD-r²SCAN": 21.24, "r²SCAN": 21.33}, "bulk_modulus_GPa": {"HSE06": 85, "DD-r²SCAN": 87, "r²SCAN": 84}, "elastic_constants_in_HSE06_GPa": {"C11": 150, "C12": 53, "C44": 76}, "band_gap_eV": {"HSE06": 1.1, "DD-r²SCAN": 1.08, "r²SCAN": 0.77}, "gap_under_pressure_meV_per_GPa": {"HSE06": -17.6, "DD-r²SCAN": -16.5, "r²SCAN": -17.5, "G₀W₀": -11.4}, "dipole_to_add_per_unit_charge_for_the_conduction_band_in_HSE06_eV": [-1.5, -1.5, -1.5, 0.0, 0.0, 0.0]}, "states": [{"charge": -1, "net_spin_μB": 0, "structure_in_HSE06": {"point_group_within_0.04_Å": "-43m", "in_words": "One B has 4 Ge at 2.14 Å, and lies on a site of Si, which in the perfect crystal has 4 neighbours at a mean 2.40 Å.", "nearest_atoms_Å": ["B 0.00 0.00 0.00", "Ge 1.24 -1.24 -1.24", "Ge -1.24 1.24 -1.24", "Ge -1.24 -1.24 1.24", "Ge 1.24 1.24 1.24"]}, "Bader_charges_and_volumes_in_HSE06": "B -0.34 e and 12.9 Å³; the perfect host's Ge -0.29 e and 23.2 Å³; the perfect host's Si +0.29 e and 19.6 Å³", "elastic_dipole_eV": {"HSE06": [-9.4, -9.4, -9.4, 0.0, 0.0, 0.0], "DD-r²SCAN": [-9.2, -9.2, -9.2, 0.0, 0.0, 0.0], "r²SCAN": [-9.1, -9.1, -9.1, 0.0, 0.0, 0.0]}, "relaxation_volume_Å3": {"HSE06": -17.6, "DD-r²SCAN": -17.1, "r²SCAN": -17.3}, "relaxation_volume_with_the_Fermi_level_at_the_conduction_band_Å3": {"HSE06": -14.8, "DD-r²SCAN": -14.4, "r²SCAN": -14.5}, "slopes_of_the_formation_energy": {"meV_per_%_of_biaxial_strain": {"(0 0 1)": {"HSE06": 121, "DD-r²SCAN": 120, "r²SCAN": 118}}, "meV_per_%_of_strain_under_uniaxial_stress": {"[1 1 0]": {"HSE06": 58, "DD-r²SCAN": 58, "r²SCAN": 57}}}}], "agreement_of_the_methods": "Each of the defect's volumes and slopes has 3 methods. Of the 4 that aren't close to zero, they agree on every sign, and their range is a median 2% of the largest size.", "series_in_HSE06": {"hydrostatic_pressure": {"volume_change_%": [-1.5, 0.0, 1.5], "pressure_GPa": [1.32, 0.0, -1.23], "band_gap_eV": [1.074, 1.096, 1.118], "charge_-1": {"change_in_formation_energy_meV": [-144, 0, 137], "mean_distance_from_B_to_its_4_nearest_Ge_Å": [2.129, 2.141, 2.153]}}, "biaxial_strain_on_(0 0 1)": {"strain_%": [-2.0, -1.0, 0.0, 1.0, 2.0], "stress_GPa": [-3.53, -1.71, 0.0, 1.6, 3.09], "volume_change_per_unit_strain": 1.29, "band_gap_eV": [0.855, 0.977, 1.096, 0.923, 0.755], "rise_of_the_valence_top_beyond_its_mean_slope_meV": [99, 47, 0, 88, 174], "what_spin–orbit_coupling_would_add_to_that_rise_meV": [1, 0, 0, -29, -40], "charge_-1": {"change_in_formation_energy_meV": [-348, -170, 0, 31, 60], "mean_distance_from_B_to_its_4_nearest_Ge_Å": [2.12, 2.131, 2.141, 2.152, 2.162]}}, "uniaxial_stress_along_[1 1 0]": {"strain_%": [-1.0, 0.0, 1.0], "stress_GPa": [-1.62, 0.0, 1.55], "volume_change_per_unit_strain": 0.62, "band_gap_eV": [0.991, 1.096, 1.006], "rise_of_the_valence_top_beyond_its_mean_slope_meV": [71, 0, 42], "what_spin–orbit_coupling_would_add_to_that_rise_meV": [-24, 0, -8], "charge_-1": {"change_in_formation_energy_meV": [-130, 0, 16], "mean_distance_from_B_to_its_4_nearest_Ge_Å": [2.136, 2.141, 2.146]}}}, "run_times": ["HSE06 relaxation and search for lower states of the perfect supercell, in the DFT code (256 atoms): 55 s on one H200.", "HSE06 relaxation and search for lower states, in the DFT code (256 atoms): 57 s on one H100.", "HSE06 relaxations and searches for lower states under strain of the perfect supercell, in the DFT code, 3 runs (256 atoms): 92 to 180 s each on one H200.", "HSE06 relaxations and searches for lower states under strain, in the DFT code (256 atoms): 372 s on one H200.", "DD-r²SCAN relaxation and search for lower states of the perfect supercell, in the DFT code (256 atoms): 74 s on one H200.", "DD-r²SCAN relaxation and search for lower states, in the DFT code (256 atoms): 74 s on one H200.", "r²SCAN relaxation and search for lower states of the perfect supercell, in the DFT code (256 atoms): 131 s on 32 vCPUs (AMD EPYC).", "r²SCAN relaxation and search for lower states, in the DFT code (256 atoms): 155 s on 32 vCPUs (AMD EPYC)."]}